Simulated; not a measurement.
{"formula": "Lu2PoO2", "space_group": "I4/mmm", "property": "Bader charges", "method": {"name": "r²SCAN, with Bader's analysis of the density", "program": "our DFT code", "known_error": "In our tests on over 100 crystals, our DFT code's and VASP's mean charges of an element differed by 0.01 e in the median, and by about 0.3 e at most, in perchlorates, where our DFT code's match a calculation with all the electrons."}, "notes": ["A Bader charge is not an oxidation state: in a salt it's usually smaller, and in an alloy it also counts how the atoms share the space.", "Our own script averages the atoms' charges, and gives any maximum of the density on a bond between two like atoms of a non-metal or metalloid to those atoms.", "The values leave out spin–orbit coupling.", "The remaining notes are on the crystal's structure and ground state.", "Nearly all the compounds of Po from which the hull is built are copies of like elements' compounds, so a missing competing phase is likelier than usual.", "With spin–orbit coupling a gap in r²SCAN is usually too narrow, so it needn't be nearer the real one than the gap without."], "caution": "The crystal's structure or ground state is in some doubt; see the notes after the results.", "values": {"mean_charges_e": {"Lu": 2.08, "Po": -1.3, "O": -1.43}, "mean_basin_volumes_Å3": {"Lu": 13.5, "Po": 41.2, "O": 12.7}}, "structure": {"cell": {"a": 3.887, "c": 12.398}, "sites": [["Lu", "4e", 0, 0, 0.3338], ["Po", "2a", 0, 0, 0], ["O", "4d", 0, 0.5, 0.25]], "relaxed_in": "r²SCAN", "starting_structure": "a guess, made by putting other elements into another crystal's structure, with its cell estimated from like compounds, by learned potentials and a fit to DFT's volumes"}, "ground_state": {"method": "r²SCAN", "program": "our DFT code", "energy_above_hull_meV_per_atom": 0, "magnetic_order": "none"}, "notes_on_the_results": {"notes": ["The remaining notes are on the crystal's structure and ground state.", "Spin–orbit coupling narrows the gap in r²SCAN little, if at all. In our tests on such compounds of Pb, Bi or Po, that gap was typically 20 to 30% narrower than HSE06's, which may itself be too wide."]}, "run_times": {"this_property": ["Our DFT code, r²SCAN single point with Bader charges (5 atoms, 400 k-points): 15 s on 4 vCPUs (Intel Xeon)."]}}